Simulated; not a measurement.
{"formula": "Ba5Hf2N6", "space_group": "P-1", "property": "effective masses", "method": {"name": "r²SCAN without spin–orbit coupling or phonons, as the bare bands' conductivity masses, averaged over each edge's carriers at 300 K", "program": "The DFT code and BoltzTraP2 26.3.1", "known_error": "We have no test on bands as narrow as its holes', whose masses depend strongly on the functional, and whose real carriers often hop as small polarons, while in our tests the electrons' masses of 12 semiconductors were 8% off HSE06's."}, "notes": ["A carrier's mass is the harmonic mean over directions.", "The distance to the next band is the least at one k-point, among the states within 0.1 eV of the edge.", "Coordinates of k are in the reciprocal axes of the conventional cell.", "The remaining notes are on the crystal's structure and ground state.", "The gap in r²SCAN is typically 20 to 30% too narrow, by our tests."], "values": {"electron_mass_mₑ": 0.59, "electron_masses_by_direction_mₑ": {"at 19° from [1−10]": 0.5, "at 22° from the normal to the bc plane": 0.63, "at 17° from c": 0.67}, "electron_density_of_states_mass_mₑ": 0.56, "effective_density_of_conduction_states_at_300_K_per_cm3": 1.1e+19, "conduction_bottom_at": "Γ", "distance_to_the_next_conduction_band_eV": 0.58, "hole_mass_mₑ": 4.9, "hole_masses_by_direction_mₑ": {"at 12° from [11−1]": 3.4, "at 10° from the normal to the bc plane": 4.4, "at 9° from [011]": 10}, "hole_density_of_states_mass_mₑ": 7.5, "effective_density_of_valence_states_at_300_K_per_cm3": 5.1e+20, "valence_top_at": "zone-boundary point k = (0.5, 0, −0.5)", "distance_to_the_next_valence_band_eV": 0.01}, "structure": {"cell": {"a": 6.657, "b": 9.86, "c": 9.924, "alpha": 105.94, "beta": 102.22, "gamma": 108.61}, "sites": [["Ba", "2i", 0.0266, 0.2108, 0.038], ["Ba", "2i", 0.1291, 0.3502, 0.4406], ["Ba", "2i", 0.1838, 0.9345, 0.3965], ["Ba", "2i", 0.1885, 0.4897, 0.8642], ["Ba", "2i", 0.4359, 0.0926, 0.8726], ["Hf", "2i", 0.4268, 0.6485, 0.3087], ["Hf", "2i", 0.4627, 0.7399, 0.7037], ["N", "2i", 0.2306, 0.6653, 0.1352], ["N", "2i", 0.2388, 0.7556, 0.8115], ["N", "2i", 0.2549, 0.061, 0.1914], ["N", "2i", 0.2603, 0.1867, 0.6472], ["N", "2i", 0.2886, 0.6845, 0.4804], ["N", "2i", 0.4487, 0.4345, 0.2653]], "relaxed_in": "r²SCAN", "starting_structure": "a guess, made by putting other elements into another crystal's structure, and relaxing or resizing it with learned potentials"}, "ground_state": {"method": "r²SCAN", "program": "dft", "energy_above_hull_meV_per_atom": 0, "magnetic_order": "none"}, "run_times": {"this_property": ["r²SCAN single point with band energies, 5 runs (26 atoms, 24 k-points): from 26 s (bands at 58 k-points) to 74 s (bands at 320 k-points) on 16 vCPUs (AMD EPYC), summing to 4.8 min.", "BoltzTraP2, band interpolation and Boltzmann transport (26 atoms, 10 bands, 588 irreducible k-points): 7 s on 4 vCPUs (AMD EPYC).", "Together these used 78 vCPU-minutes."]}}